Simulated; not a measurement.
{"material": "Pm-3m PbTiO₃(110) on R-3m Bi₂Te₃(0001)", "family": "junctions of semiconductors and insulators", "design": {"substrate": "Bi2Te3", "film": "PbTiO3 Pm-3m", "fit": 1}, "method": "One abrupt interface between two stoichiometric slabs in vacuum, at 0 K, with the film strained to the substrate. Indices are on the axes of each space group's standard setting. Each crystal was relaxed beforehand in r²SCAN+rVV10 in VASP. The learned potential PET-MAD ranked its faces and endings, and with D3 chose the arrangement, and but for magnetic metals and some other magnets set the film's thinning and inner displacements and each slab's far face, which DFT holds as they are. r²SCAN+rVV10 in our DFT code (PAW, 480 eV, dipole correction) relaxed up to 6 Å on each side of the interface, and the same atoms of each slab alone, for up to three pairs of endings. The values are those of the pair with the highest work of separation less the cost of its two cuts, which is the potential's less what the bare slabs gain in DFT. Band edges are those of the unstrained bulk crystals in HSE06, plus any spin–orbit shift, lined up by the atoms' potentials in each slab's middle, and followed to the interface along any field there. The spin–orbit shifts of Bi₂Te₃ and PbTiO₃ are HSE06's own, on that build. They're how far the whole zone's edges move, against the mean potential, when the coupling is turned on.", "check_against_measurements": {"summary": "The valence offsets were compared with published measurements on 103 pairs, whatever face was measured, and the conduction offsets on 40, many of them derived from measured gaps. They were 0.91 and 0.93 eV off (root mean square). Half of the valence offsets were within 0.38 eV, but 19 missed by over 1 eV, and the worst by 3.9 eV. Sorted afterwards, those with a face that is said to be made neutral by a partly filled plane, or with a warning of a field, did no better than predicting no change, and those with a gap of over 6 eV were about 1.2 eV off. The work and the dipole are unchecked. About a fifth of the library was added after this comparison: most of its magnets, ordered alloys and semimetals, every crystal of over 24 atoms, and those with Pr, Nd or a noble gas.", "properties": {"valence offset": {"bar": "missed, with a mean error in a change of 0.92 eV, against a bar of 0.35 and 1.76 for predicting no change", "least_change_taken_as_resolved": "0.95 eV"}, "conduction offset": {"bar": "missed, with a mean error in a change of 0.70 eV, against a bar of 0.35 and 1.42 for predicting no change", "least_change_taken_as_resolved": "0.95 eV"}}}, "known_limit": "Our DFT code often warns that a k-mesh, which is shifted off Γ, lacks the crystal's symmetry. For 107 bulk crystals with that warning, the HSE06 gaps were within 0.1 eV of VASP's. Its effect on the slabs is untested.", "warnings": ["Nothing tests how far the two crystals would react in time, or whether this interface could be grown. Other faces, endings or oxygen contents can give very different values."], "caution": "Some of these results are doubtful; see the notes after them.", "substrate": {"formula": "Bi2Te3", "space_group": "R-3m", "lattice_lengths_A": [4.393, 4.393, 31.582], "face": "(0001)", "cells_in_the_ending": 1, "outer_planes_before_relaxing": "Te, Bi at 1.7 Å", "on_the_relaxed_bare_face": "each element's outermost atom lies at a depth of 0.0 Å for Te and 1.7 Å for Bi", "hse06_gap_eV": 0.08, "r2scan_rvv10_gap_without_spin_orbit_coupling_eV": 0.72, "spin_orbit_coupling_included": true, "bare_ionisation_energy_eV": 5.3, "bare_electron_affinity_eV": 5.22}, "film": {"formula": "PbTiO3", "space_group": "Pm-3m", "lattice_lengths_A": [3.93, 3.93, 3.93], "face": "(110)", "cells_in_the_ending": 1, "outer_planes_before_relaxing": "O, PbTiO at 1.4 Å, O₂ at 2.8 Å (the cut goes through a plane of O₂, and leaves it partly filled, with O)", "on_the_relaxed_bare_face": "each element's outermost atom lies at a depth of 0.0 Å for Pb, 0.5 Å for O and 1.8 Å for Ti", "note": "The lattice lengths are the unstrained crystal's, and the bare levels the strained film's.", "hse06_gap_eV": 2.69, "r2scan_rvv10_gap_without_spin_orbit_coupling_eV": 1.91, "spin_orbit_coupling_included": true, "bare_ionisation_energy_eV": null, "bare_electron_affinity_eV": null}, "fit": "4 cells of PbTiO₃(110) on 5 of Bi₂Te₃(0001), with [001] along [10-10], in 83.6 Å² and 215 atoms; the film is strained by −1.2% and −3.2% in the plane and +1.8% along its normal", "values": {"valence_offset_eV": -0.59, "conduction_offset_eV": 2.02, "work_of_separation_J_per_m2": 0.29, "shortest_distance_across_A": 3.28, "interface_dipole_eV": null, "alignment": "straddling (type I), with the lower conduction edge in Bi₂Te₃ and the higher valence edge in Bi₂Te₃"}, "standard_errors": {}, "definitions": {"valence_offset_eV": "The film's valence edge less the substrate's.", "conduction_offset_eV": "The film's conduction edge less the substrate's.", "work_of_separation_J_per_m2": "The energy to part the interface into two relaxed slabs, with the film still strained.", "shortest_distance_across_A": "The shortest distance between an atom of the substrate and one of the film.", "interface_dipole_eV": "How far joining raises the film's levels against the substrate's, from where a common vacuum level puts them."}, "search": ["the learned potential PET-MAD, with D3's dispersion, relaxed 32 placings, and has a work of separation of 0.31 J/m² for this one", "Bi₂Te₃ ends, before relaxing and in one cell of its face, in Te, Bi at 1.7 Å", "PbTiO₃ ends, before relaxing and in one cell of its face, in O, PbTiO at 1.4 Å, O₂ at 2.8 Å (the cut goes through a plane of O₂, and leaves it partly filled, with O)"], "other_endings": [], "bonding": "shortest distance across 3.28 Å (Pb–Te, the film's atom first); contacts within 1.17 times their covalent radii and 0.7 Å of both atoms' shortest: Pb–Te 1.2 per nm² at 3.28 Å", "structure": {"cell_A": [[0.0, 7.609, 0.0], [-10.983, -3.805, 0.0], [0.0, 0.0, 64.0]], "symbols": "Te Bi Te Bi Te Te Bi Te Bi Te Te Bi Te Bi Te Te Bi Te Bi Te Te Bi Te Bi Te Te Bi Te Bi Te Te Bi Te Bi Te Te Bi Te Bi Te Te Bi Te Bi Te Te Bi Te Bi Te Te Bi Te Bi Te Te Bi Te Bi Te Te Bi Te Bi Te Te Bi Te Bi Te Te Bi Te Bi Te O Pb Ti O O O Pb Ti O O O Pb Ti O O O Pb Ti O O O Pb Ti O O O Pb Ti O O O Pb Ti O O O Pb Ti O O O Pb Ti O O O Pb Ti O O O Pb Ti O O O Pb Ti O O O Pb Ti O O O Pb Ti O O O Pb Ti O O O Pb Ti O O O Pb Ti O O O Pb Ti O O O Pb Ti O O O Pb Ti O O O Pb Ti O O O Pb Ti O O O Pb Ti O O O Pb Ti O O O Pb Ti O O O Pb Ti O O O Pb Ti O O O Pb Ti O O", "substrate_atoms": 75, "positions_from_the_learned_potential_A": [[-8.78, 0.0, 6.66], [-6.58, 1.27, 8.37], [-8.78, 2.54, 10.43], [-8.79, 0.0, 12.47], [-6.59, 1.27, 14.19], [-8.79, 2.54, 17.2], [-6.59, 3.8, 18.92], [-6.59, 1.27, 20.96], [-8.79, 2.54, 23.0], [-6.59, 3.8, 24.72], [-6.59, 1.27, 27.73], [-8.79, 2.54, 29.45], [-8.77, -0.01, 31.51], [-6.57, 1.19, 33.56], [-8.75, 2.52, 35.22], [-4.39, 0.0, 6.66], [-2.19, 1.27, 8.37], [-4.39, 2.54, 10.43], [-4.39, 0.0, 12.47], [-2.2, 1.27, 14.19], [-4.39, 2.54, 17.2], [-2.2, 3.8, 18.92], [-2.2, 1.27, 20.96], [-4.39, 2.54, 23.0], [-2.2, 3.8, 24.72], [-2.2, 1.27, 27.73], [-4.39, 2.54, 29.45], [-4.38, -0.01, 31.52], [-2.15, 1.28, 33.53], [-4.4, 2.52, 35.26], [-6.58, 3.81, 6.66], [-4.39, 5.08, 8.37], [-6.59, -1.26, 10.43], [-6.59, 3.8, 12.47], [-4.39, 5.07, 14.19], [-6.59, -1.27, 17.2], [-4.39, -0.0, 18.92], [-4.39, 5.07, 20.96], [-6.59, -1.27, 23.0], [-4.39, -0.0, 24.72], [-4.39, 5.07, 27.73], [-6.59, -1.27, 29.45], [-6.62, 3.79, 31.51], [-4.54, 5.03, 33.5], [-6.6, -1.28, 35.31], [-10.98, -3.8, 6.66], [-8.78, -2.53, 8.37], [-10.98, -1.26, 10.43], [-10.98, -3.8, 12.47], [-8.79, -2.54, 14.19], [-10.98, -1.27, 17.2], [-8.79, -0.0, 18.92], [-8.79, -2.54, 20.96], [-10.98, -1.27, 23.0], [-8.79, -0.0, 24.72], [-8.79, -2.54, 27.73], [-0.0, 2.54, 29.45], [-0.0, 0.01, 31.54], [-8.8, -2.54, 33.6], [-10.98, -1.26, 35.31], [-2.19, 3.81, 6.66], [-10.98, 1.27, 8.37], [-2.19, 6.34, 10.43], [-2.2, 3.8, 12.47], [-0.0, 5.07, 14.19], [-2.2, 6.34, 17.2], [-0.0, 7.61, 18.92], [-0.0, 5.07, 20.96], [-2.2, 6.34, 23.0], [-0.0, 7.61, 24.72], [-10.98, 1.27, 27.73], [-2.2, 6.34, 29.45], [-2.2, 3.82, 31.49], [-10.97, 1.25, 33.51], [-2.27, 6.33, 35.1], [-1.56, 0.72, 57.34], [-5.79, 2.62, 56.27], [-2.91, 0.72, 56.23], [-3.41, 2.62, 56.48], [-4.71, 0.72, 54.89], [-1.96, 0.72, 54.68], [-3.02, 2.62, 53.27], [-5.82, 0.72, 53.42], [-6.06, 2.62, 53.36], [-1.88, 0.72, 51.95], [-4.63, 0.72, 51.95], [-6.0, 2.62, 50.53], [-3.25, 0.72, 50.53], [-3.26, 2.62, 50.53], [-4.62, 0.72, 49.12], [-1.88, 0.72, 49.12], [-3.25, 2.62, 47.7], [-6.0, 0.72, 47.7], [-6.0, 2.62, 47.7], [-1.88, 0.72, 46.29], [-4.63, 0.72, 46.29], [-6.0, 2.62, 44.87], [-3.25, 0.72, 44.87], [-3.26, 2.62, 44.88], [-4.64, 0.7, 43.43], [-1.91, 0.72, 43.52], [-3.04, 2.62, 42.15], [-5.83, 0.75, 41.95], [-6.1, 2.62, 42.14], [-2.01, 0.67, 40.82], [-4.78, 0.77, 40.45], [-5.85, 2.63, 38.31], [-2.96, 0.71, 39.31], [-3.2, 2.64, 39.1], [-1.63, 0.58, 38.11], [-7.05, 4.53, 57.34], [-0.3, 2.62, 56.27], [-8.4, 4.52, 56.23], [-8.9, -1.18, 56.48], [-10.21, -3.08, 54.89], [-7.46, 4.52, 54.68], [-8.51, -1.18, 53.27], [-0.33, 0.72, 53.42], [-0.57, 2.62, 53.36], [-7.37, 4.52, 51.95], [-10.12, -3.08, 51.95], [-0.5, 2.62, 50.53], [-8.74, 4.52, 50.53], [-8.75, -1.19, 50.53], [-10.12, -3.09, 49.12], [-7.37, 4.53, 49.12], [-8.74, -1.19, 47.7], [-0.51, 0.72, 47.7], [-0.51, 2.62, 47.7], [-7.37, 4.52, 46.29], [-10.12, -3.08, 46.29], [-0.5, 2.62, 44.87], [-8.74, 4.52, 44.87], [-8.75, -1.19, 44.88], [-10.13, -3.06, 43.46], [-7.39, 4.56, 43.49], [-8.54, -1.18, 42.19], [-0.34, 0.7, 41.97], [-0.65, 2.62, 42.07], [-7.49, 4.48, 40.75], [-10.24, -3.0, 40.54], [-0.32, 2.63, 39.16], [-8.53, 4.48, 39.28], [-8.91, -1.18, 38.97], [-7.26, 4.36, 38.02], [-1.56, 4.53, 57.34], [-5.79, -1.18, 56.27], [-2.91, 4.52, 56.23], [-3.41, -1.18, 56.48], [-4.71, 4.53, 54.89], [-1.96, 4.52, 54.68], [-3.02, 6.43, 53.27], [-5.82, 4.52, 53.42], [-6.06, -1.18, 53.36], [-1.88, 4.52, 51.95], [-4.63, 4.53, 51.95], [-6.0, -1.19, 50.53], [-3.25, 4.52, 50.53], [-3.26, 6.42, 50.53], [-4.62, 4.52, 49.12], [-1.88, 4.53, 49.12], [-3.25, 6.42, 47.7], [-6.0, 4.52, 47.7], [-6.0, -1.19, 47.7], [-1.88, 4.52, 46.29], [-4.63, 4.53, 46.29], [-6.0, -1.19, 44.87], [-3.25, 4.52, 44.87], [-3.26, 6.42, 44.88], [-4.64, 4.54, 43.43], [-1.91, 4.53, 43.52], [-3.03, 6.43, 42.21], [-5.83, 4.5, 41.95], [-6.07, -1.18, 41.93], [-2.01, 4.57, 40.83], [-4.77, 4.48, 40.45], [-5.85, -1.18, 39.27], [-2.95, 4.55, 39.31], [-3.53, -1.18, 39.01], [-1.58, 4.69, 38.14], [-7.05, 0.72, 57.34], [-0.3, 6.43, 56.27], [-8.4, 0.72, 56.23], [-8.9, 2.62, 56.48], [-10.21, 0.72, 54.89], [-7.46, 0.72, 54.68], [-8.51, 2.62, 53.27], [-0.33, 4.52, 53.42], [-0.57, 6.43, 53.36], [-7.37, 0.72, 51.95], [-10.12, 0.72, 51.95], [-0.5, 6.42, 50.53], [-8.74, 0.72, 50.53], [-8.75, 2.62, 50.53], [-10.12, 0.72, 49.12], [-7.37, 0.72, 49.12], [-8.74, 2.62, 47.7], [-0.51, 4.52, 47.7], [-0.51, 6.42, 47.7], [-7.37, 0.72, 46.29], [-10.12, 0.72, 46.29], [-0.5, 6.42, 44.87], [-8.74, 0.72, 44.87], [-8.75, 2.62, 44.88], [-10.13, 0.69, 43.46], [-7.39, 0.68, 43.49], [-8.55, 2.63, 42.13], [-0.34, 4.54, 41.97], [-0.55, 6.43, 42.16], [-7.5, 0.76, 40.76], [-10.24, 0.63, 40.54], [-0.32, 6.45, 37.66], [-8.53, 0.77, 39.29], [-9.07, 2.62, 39.12], [-7.24, 0.87, 38.04]], "relaxed_positions_A": [[-8.78, 0.0, 6.66], [-6.58, 1.27, 8.37], [-8.78, 2.54, 10.43], [-8.79, 0.0, 12.47], [-6.59, 1.27, 14.19], [-8.79, 2.54, 17.2], [-6.59, 3.8, 18.92], [-6.59, 1.27, 20.96], [-8.79, 2.54, 23.0], [-6.59, 3.8, 24.72], [-6.59, 1.27, 27.73], [-8.79, 2.54, 29.45], [-8.78, -0.02, 31.5], [-6.57, 1.21, 33.58], [-8.75, 2.5, 35.24], [-4.39, 0.0, 6.66], [-2.19, 1.27, 8.37], [-4.39, 2.54, 10.43], [-4.39, 0.0, 12.47], [-2.2, 1.27, 14.19], [-4.39, 2.54, 17.2], [-2.2, 3.8, 18.92], [-2.2, 1.27, 20.96], [-4.39, 2.54, 23.0], [-2.2, 3.8, 24.72], [-2.2, 1.27, 27.73], [-4.39, 2.54, 29.45], [-4.38, -0.01, 31.51], [-2.17, 1.27, 33.54], [-4.4, 2.52, 35.27], [-6.58, 3.81, 6.66], [-4.39, 5.08, 8.37], [-6.59, -1.26, 10.43], [-6.59, 3.8, 12.47], [-4.39, 5.07, 14.19], [-6.59, -1.27, 17.2], [-4.39, 0.0, 18.92], [-4.39, 5.07, 20.96], [-6.59, -1.27, 23.0], [-4.39, 0.0, 24.72], [-4.39, 5.07, 27.73], [-6.59, -1.27, 29.45], [-6.62, 3.79, 31.49], [-4.5, 5.04, 33.5], [-6.59, -1.29, 35.31], [-10.98, -3.8, 6.66], [-8.78, -2.53, 8.37], [-10.98, -1.26, 10.43], [-10.98, -3.8, 12.47], [-8.79, -2.54, 14.19], [-10.98, -1.27, 17.2], [-8.79, 0.0, 18.92], [-8.79, -2.54, 20.96], [-10.98, -1.27, 23.0], [-8.79, 0.0, 24.72], [-8.79, -2.54, 27.73], [0.0, 2.54, 29.45], [-0.0, 0.0, 31.52], [-8.79, -2.55, 33.61], [-10.98, -1.28, 35.3], [-2.19, 3.81, 6.66], [-10.98, 1.27, 8.37], [-2.19, 6.34, 10.43], [-2.2, 3.8, 12.47], [0.0, 5.07, 14.19], [-2.2, 6.34, 17.2], [0.0, 7.61, 18.92], [0.0, 5.07, 20.96], [-2.2, 6.34, 23.0], [0.0, 7.61, 24.72], [-10.98, 1.27, 27.73], [-2.2, 6.34, 29.45], [-2.2, 3.8, 31.48], [-10.96, 1.25, 33.52], [-2.27, 6.31, 35.13], [-1.53, 0.72, 57.31], [-5.76, 2.63, 56.24], [-2.88, 0.72, 56.21], [-3.38, 2.63, 56.45], [-4.69, 0.72, 54.86], [-1.94, 0.72, 54.65], [-2.99, 2.62, 53.24], [-5.79, 0.72, 53.4], [-6.03, 2.62, 53.33], [-1.85, 0.72, 51.92], [-4.6, 0.72, 51.92], [-5.97, 2.62, 50.5], [-3.23, 0.72, 50.51], [-3.23, 2.62, 50.51], [-4.6, 0.72, 49.09], [-1.85, 0.72, 49.09], [-3.22, 2.62, 47.68], [-5.97, 0.72, 47.68], [-5.98, 2.62, 47.68], [-1.85, 0.72, 46.26], [-4.6, 0.72, 46.26], [-5.97, 2.62, 44.85], [-3.23, 0.72, 44.85], [-3.23, 2.62, 44.85], [-4.62, 0.7, 43.39], [-1.89, 0.72, 43.48], [-3.03, 2.62, 42.13], [-5.83, 0.75, 41.94], [-6.08, 2.62, 42.08], [-2.0, 0.68, 40.77], [-4.77, 0.76, 40.41], [-5.9, 2.63, 38.49], [-2.97, 0.71, 39.28], [-3.2, 2.63, 39.05], [-1.62, 0.58, 38.08], [-7.02, 4.53, 57.31], [-0.27, 2.63, 56.24], [-8.37, 4.53, 56.21], [-8.88, -1.18, 56.45], [-10.18, -3.08, 54.86], [-7.43, 4.53, 54.65], [-8.48, -1.18, 53.24], [-0.3, 0.72, 53.4], [-0.54, 2.62, 53.33], [-7.34, 4.52, 51.92], [-10.09, -3.08, 51.92], [-0.48, 2.62, 50.5], [-8.72, 4.52, 50.51], [-8.72, -1.18, 50.51], [-10.09, -3.08, 49.09], [-7.34, 4.53, 49.09], [-8.71, -1.18, 47.68], [-0.48, 0.72, 47.68], [-0.48, 2.62, 47.68], [-7.34, 4.52, 46.26], [-10.09, -3.08, 46.26], [-0.48, 2.62, 44.85], [-8.72, 4.52, 44.85], [-8.72, -1.18, 44.85], [-10.1, -3.05, 43.42], [-7.37, 4.56, 43.44], [-8.54, -1.18, 42.16], [-0.34, 0.7, 41.95], [-0.63, 2.62, 42.02], [-7.48, 4.49, 40.7], [-10.24, -3.01, 40.5], [-0.33, 2.63, 39.18], [-8.53, 4.49, 39.24], [-8.91, -1.18, 38.94], [-7.27, 4.38, 37.97], [-1.53, 4.53, 57.31], [-5.76, -1.18, 56.24], [-2.88, 4.53, 56.21], [-3.38, -1.18, 56.45], [-4.69, 4.53, 54.86], [-1.94, 4.53, 54.65], [-2.99, 6.43, 53.24], [-5.79, 4.53, 53.4], [-6.03, -1.18, 53.33], [-1.85, 4.52, 51.92], [-4.6, 4.53, 51.92], [-5.97, -1.18, 50.5], [-3.23, 4.52, 50.51], [-3.23, 6.43, 50.51], [-4.6, 4.52, 49.09], [-1.85, 4.53, 49.09], [-3.22, 6.42, 47.68], [-5.97, 4.52, 47.68], [-5.98, -1.18, 47.68], [-1.85, 4.52, 46.26], [-4.6, 4.53, 46.26], [-5.97, -1.18, 44.85], [-3.23, 4.52, 44.85], [-3.23, 6.43, 44.85], [-4.62, 4.55, 43.39], [-1.89, 4.52, 43.48], [-3.03, 6.43, 42.18], [-5.83, 4.5, 41.93], [-6.06, -1.18, 41.89], [-2.0, 4.56, 40.78], [-4.75, 4.49, 40.43], [-5.85, -1.18, 39.25], [-2.96, 4.55, 39.28], [-3.51, -1.18, 38.97], [-1.59, 4.68, 38.1], [-7.02, 0.72, 57.31], [-0.27, 6.43, 56.24], [-8.37, 0.72, 56.21], [-8.88, 2.63, 56.45], [-10.18, 0.72, 54.86], [-7.43, 0.72, 54.65], [-8.48, 2.62, 53.24], [-0.3, 4.53, 53.4], [-0.54, 6.43, 53.33], [-7.34, 0.72, 51.92], [-10.09, 0.72, 51.92], [-0.48, 6.42, 50.5], [-8.72, 0.72, 50.51], [-8.72, 2.62, 50.51], [-10.09, 0.72, 49.09], [-7.34, 0.72, 49.09], [-8.71, 2.62, 47.68], [-0.48, 4.52, 47.68], [-0.48, 6.43, 47.68], [-7.34, 0.72, 46.26], [-10.09, 0.72, 46.26], [-0.48, 6.42, 44.85], [-8.72, 0.72, 44.85], [-8.72, 2.62, 44.85], [-10.1, 0.69, 43.42], [-7.37, 0.68, 43.45], [-8.55, 2.62, 42.1], [-0.34, 4.54, 41.95], [-0.54, 6.43, 42.11], [-7.48, 0.75, 40.71], [-10.24, 0.64, 40.5], [-0.31, 6.45, 37.75], [-8.53, 0.75, 39.25], [-9.02, 2.62, 39.1], [-7.24, 0.85, 37.99]], "largest_force_eV_per_A": 0.073}, "notes_on_the_results": {"warnings": ["Spin–orbit coupling may close or invert Bi₂Te₃'s gap, so its edges may be out by a few tenths of an eV.", "PbTiO₃'s bare levels, and so the dipole, are those of its partly filled plane, and may be far from a real surface's. So may the line-up, where the crystals hardly bond.", "The joined cell has rearranged, moving an atom of Pb in PbTiO₃ by 1.5 Å, and another search could end elsewhere.", "Alone, the slab of PbTiO₃ has rearranged, moving an atom of Pb by 1.7 Å, much as in the joined cell. Its bare levels are that slab's, and the work is measured against it.", "The comparison with measurements had no search of the whole zone, and took every spin–orbit shift from r²SCAN, so it doesn't test how the edges of Bi₂Te₃ and PbTiO₃ are found here."], "why_null": "Values of bare_ionisation_energy_eV, bare_electron_affinity_eV and interface_dipole_eV that aren't known to be sound are left out."}, "run_times": ["structure search with the learned potential PET-MAD and D3 (215 atoms): 881 s on 16 vCPUs (AMD EPYC).", "r²SCAN+rVV10 potentials and edges of a bulk crystal in our DFT code, 2 runs (5 atoms): 7 s each on 16 vCPUs (AMD EPYC).", "HSE06 band edges of a bulk crystal in our DFT code, 2 runs (5 atoms): 5 to 10 s each on 16 vCPUs (AMD EPYC).", "r²SCAN+rVV10 relaxation of a slab in our DFT code, 3 runs (75 to 215 atoms): 39 to 1,182 s each on 16 vCPUs (AMD EPYC).", "r²SCAN+rVV10 single point of a slab in our DFT code, 3 runs (75 to 215 atoms): 59 to 1,020 s each on 16 vCPUs (Intel Xeon).", "HSE06 band edges of Bi₂Te₃, at listed points and over the zone, in our DFT code (5 atoms): 14 s on 16 vCPUs (AMD EPYC).", "HSE06 band edges of Bi₂Te₃ over the zone, without and with spin–orbit coupling, each started from r²SCAN, in our DFT code (5 atoms): 174 s on 16 vCPUs (Intel Xeon).", "HSE06 band edges of PbTiO₃, at listed points and over the zone, in our DFT code (5 atoms): 7 s on 16 vCPUs (AMD EPYC).", "HSE06 band edges of PbTiO₃ over the zone, without and with spin–orbit coupling, each started from r²SCAN, in our DFT code (5 atoms): 71 s on 16 vCPUs (Intel Xeon)."]}